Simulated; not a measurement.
{"series": "Adsorption of MoO2Cl2 on AlN(0001)", "what_changes": "how the surface is ended", "about": "These values are gathered from the members' own records, and the series may have further members that aren't given here. A pair of members is compared in the methods that have both. The methods disagree on it if two put it in opposite orders, each by more than any stated margin, and it's otherwise too close to tell if one is within that margin. Signs are counted likewise. A percentage is null where the mean size is within the margin. Agreement between methods doesn't show that they're right.", "quantities": [{"quantity": "adsorption energy, in eV", "methods_and_checks": ["Plane-wave PAW DFT, with one adsorbate in a periodic slab's cell. A learned potential proposed the poses, r²SCAN+rVV10 relaxed the best, and the other functionals took its lowest structure, which they relaxed again on metals and left as it was elsewhere, so another form may be lower in them. Each value is for the lowest structure found in which the adsorbate stays whole, counted from the clean slab and the free adsorbate, and is negative for binding. A member that reacted in every start, or in effect in its lowest structure, is missing. Reactions weren't searched for and no barrier was calculated, so a member with no remark on a lower product may be only metastable too. Members can also differ in their cell, as each one's coverage shows, and unlike surfaces in their slab's thickness and in how fully they're ended."], "members": [{"member": "AlN(0001), with three F for every four top Al atoms", "note": "1.0 per nm²; O bonded to the surface's Al at 1.87 Å, with 6 Al–F bonds of the slab opened; its class is unchecked against measurements", "r²SCAN+rVV10": -3.13, "rev-vdW-DF2": -2.59, "RPBE-D3": -2.66, "HSE06-D3": -3.2, "ωB97M-V": -2.73}, {"member": "AlN(0001), with NH₂ on three in four of the top Al atoms and NH₃ on the rest", "note": "1.0 per nm²; Mo bonded to the surface's N at 1.77 Å, hydrogen-bonded, with 2 N–H bonds of the slab opened; its class is unchecked against measurements", "r²SCAN+rVV10": -0.87, "rev-vdW-DF2": -0.65, "RPBE-D3": -0.74, "HSE06-D3": -1.12, "ωB97M-V": -0.67}, {"member": "AlN(0001), with OH on three in four of the top Al atoms and H₂O on the rest", "note": "1.0 per nm²; Mo bonded to the surface's O at 2.17 Å, hydrogen-bonded; counted from a metastable form of the clean slab; its class is unchecked against measurements", "r²SCAN+rVV10": -0.95, "rev-vdW-DF2": -0.78, "RPBE-D3": -0.56, "HSE06-D3": -1.08, "ωB97M-V": -0.78}], "agreement": {"margin": 0.05, "all methods": {"on_each_member's_sign": {"agree": 3, "disagree": 0}, "on_each_pair's_order": {"agree": 2, "disagree": 1}}, "rev-vdW-DF2 against r²SCAN+rVV10": {"on_each_member's_sign": {"agree": 3, "disagree": 0}, "on_each_pair's_order": {"agree": 3, "disagree": 0}, "mean_difference": 0.31, "mean_absolute_difference_as_percent_of_the_mean_size": 18.8, "mean_absolute_difference_in_changes_between_members_as_percent_of_their_mean_size": 16.4}, "RPBE-D3 against r²SCAN+rVV10": {"on_each_member's_sign": {"agree": 3, "disagree": 0}, "on_each_pair's_order": {"agree": 2, "disagree": 1}, "mean_difference": 0.33, "mean_absolute_difference_as_percent_of_the_mean_size": 20.0, "mean_absolute_difference_in_changes_between_members_as_percent_of_their_mean_size": 15.0}, "HSE06-D3 against r²SCAN+rVV10": {"on_each_member's_sign": {"agree": 3, "disagree": 0}, "on_each_pair's_order": {"agree": 2, "disagree": 0, "too_close_to_tell": 1}, "mean_difference": -0.15, "mean_absolute_difference_as_percent_of_the_mean_size": 9.1, "mean_absolute_difference_in_changes_between_members_as_percent_of_their_mean_size": 8.0}, "ωB97M-V against r²SCAN+rVV10": {"on_each_member's_sign": {"agree": 3, "disagree": 0}, "on_each_pair's_order": {"agree": 3, "disagree": 0}, "mean_difference": 0.257, "mean_absolute_difference_as_percent_of_the_mean_size": 15.6, "mean_absolute_difference_in_changes_between_members_as_percent_of_their_mean_size": 10.2}}}]}